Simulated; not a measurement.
{"material": "R-3c Ga₂O₃(10-11) on C2/c ZnSiO₃(110)", "family": "junctions of semiconductors and insulators", "design": {"substrate": "ZnSiO3", "film": "Ga2O3 R-3c", "fit": 1}, "method": "One abrupt interface between two stoichiometric slabs in vacuum, at 0 K, with the film strained to the substrate. Indices are on the axes of each space group's standard setting. Each crystal was relaxed beforehand in r²SCAN+rVV10 in VASP. The learned potential PET-MAD ranked its faces and endings, and with D3 chose the arrangement, and but for magnetic metals and some other magnets set the film's thinning and inner displacements and each slab's far face, which DFT holds as they are. r²SCAN+rVV10 in our DFT code (PAW, 480 eV, dipole correction) relaxed up to 6 Å on each side of the interface, and the same atoms of each slab alone, for up to three pairs of endings. The values are those of the pair with the highest work of separation less the cost of its two cuts, which is the potential's less what the bare slabs gain in DFT. Band edges are those of the unstrained bulk crystals in HSE06, plus any spin–orbit shift from r²SCAN in VASP, lined up by the atoms' potentials in each slab's middle, and followed to the interface along any field there.", "check_against_measurements": {"summary": "The valence offsets were compared with published measurements on 103 pairs, whatever face was measured, and the conduction offsets on 40, many of them derived from measured gaps. They were 0.91 and 0.93 eV off (root mean square). Half of the valence offsets were within 0.38 eV, but 19 missed by over 1 eV, and the worst by 3.9 eV. Sorted afterwards, those with a face that is said to be made neutral by a partly filled plane, or with a warning of a field, did no better than predicting no change, and those with a gap of over 6 eV were about 1.2 eV off. The work and the dipole are unchecked. About a fifth of the library was added after this comparison: most of its magnets, ordered alloys and semimetals, every crystal of over 24 atoms, and those with Pr, Nd or a noble gas.", "properties": {"valence offset": {"bar": "missed, with a mean error in a change of 0.92 eV, against a bar of 0.35 and 1.76 for predicting no change", "least_change_taken_as_resolved": "0.95 eV"}, "conduction offset": {"bar": "missed, with a mean error in a change of 0.70 eV, against a bar of 0.35 and 1.42 for predicting no change", "least_change_taken_as_resolved": "0.95 eV"}}}, "known_limit": "Our DFT code often warns that a k-mesh, which is shifted off Γ, lacks the crystal's symmetry. For 107 bulk crystals with that warning, the HSE06 gaps were within 0.1 eV of VASP's. Its effect on the slabs is untested.", "warnings": ["Nothing tests how far the two crystals would react in time, or whether this interface could be grown. Other faces, endings or oxygen contents can give very different values."], "caution": "Some of these results are doubtful; see the notes after them.", "substrate": {"formula": "ZnSiO3", "space_group": "C2/c", "lattice_lengths_A": [9.714, 9.108, 5.284], "face": "(110)", "cells_in_the_ending": 1, "outer_planes_before_relaxing": "O, ZnO at 0.5 Å, ZnSiO at 1.2 Å, O at 1.9 Å", "on_the_relaxed_bare_face": "each element's outermost atom lies at a depth of 0.0 Å for O, 0.6 Å for Zn and 1.0 Å for Si", "hse06_gap_eV": 5.55, "r2scan_rvv10_gap_without_spin_orbit_coupling_eV": 4.15, "spin_orbit_coupling_included": true, "bare_ionisation_energy_eV": 9.29, "bare_electron_affinity_eV": 3.74}, "film": {"formula": "Ga2O3", "space_group": "R-3c", "lattice_lengths_A": [4.985, 4.985, 13.421], "face": "(10-11)", "cells_in_the_ending": 1, "outer_planes_before_relaxing": "O, Ga at 0.4 Å, O at 0.8 Å, Ga at 1.2 Å", "on_the_relaxed_bare_face": "each element's outermost atom lies at a depth of 0.0 Å for O and 0.7 Å for Ga", "note": "The lattice lengths are the unstrained crystal's, and the bare levels the strained film's.", "hse06_gap_eV": 4.63, "r2scan_rvv10_gap_without_spin_orbit_coupling_eV": 3.53, "spin_orbit_coupling_included": true, "bare_ionisation_energy_eV": 9.09, "bare_electron_affinity_eV": 4.46}, "fit": "3 cells of Ga₂O₃(10-11) on 2 of ZnSiO₃(110), with [1-10-1] along [001], in 67.9 Å² and 255 atoms; the film is strained by −0.6% and −2.8% in the plane and +1.5% along its normal", "values": {"valence_offset_eV": 0.1, "conduction_offset_eV": -0.82, "work_of_separation_J_per_m2": 1.28, "shortest_distance_across_A": 1.86, "interface_dipole_eV": -0.11, "alignment": "between types I and II, as the two valence edges are nearly level"}, "standard_errors": {}, "definitions": {"valence_offset_eV": "The film's valence edge less the substrate's.", "conduction_offset_eV": "The film's conduction edge less the substrate's.", "work_of_separation_J_per_m2": "The energy to part the interface into two relaxed slabs, with the film still strained.", "shortest_distance_across_A": "The shortest distance between an atom of the substrate and one of the film.", "interface_dipole_eV": "How far joining raises the film's levels against the substrate's, from where a common vacuum level puts them."}, "search": ["the learned potential PET-MAD, with D3's dispersion, relaxed 32 placings, and has a work of separation of 1.24 J/m² for this one", "ZnSiO₃ ends, before relaxing and in one cell of its face, in O, ZnO at 0.5 Å, ZnSiO at 1.2 Å, O at 1.9 Å", "Ga₂O₃ ends, before relaxing and in one cell of its face, in O, Ga at 0.4 Å, O at 0.8 Å, Ga at 1.2 Å"], "other_endings": [], "bonding": "shortest distance across 1.86 Å (O–Zn, the film's atom first); contacts within 1.17 times their covalent radii and 0.7 Å of both atoms' shortest: O–Zn 4.4 per nm² at 1.86–2.03 Å, Ga–O 4.4 per nm² at 1.88–2.02 Å", "structure": {"cell_A": [[5.284, 0.0, 0.0], [1.798, 12.852, 0.0], [0.0, 0.0, 51.84]], "symbols": "O Zn O O Si Zn O O O Si Si O O O Zn Si O O Zn O O Zn O O Si Zn O O O Si Si O O O Zn Si O O Zn O O Zn O O Si Zn O O O Si Si O O O Zn Si O O Zn O O Zn O O Si Zn O O O Si Si O O O Zn Si O O Zn O O Zn O O Si Zn O O O Si Si O O O Zn Si O O Zn O O Zn O O Si Zn O O O Si Si O O O Zn Si O O Zn O O Ga O Ga O O Ga O Ga O O Ga O Ga O O Ga O Ga O O Ga O Ga O O Ga O Ga O O Ga O Ga O O Ga O Ga O O Ga O Ga O O Ga O Ga O O Ga O Ga O O Ga O Ga O O Ga O Ga O O Ga O Ga O O Ga O Ga O O Ga O Ga O O Ga O Ga O O Ga O Ga O O Ga O Ga O O Ga O Ga O O Ga O Ga O O Ga O Ga O O Ga O Ga O O Ga O Ga O O Ga O Ga O O Ga O Ga O O Ga O Ga O", "substrate_atoms": 120, "positions_from_the_learned_potential_A": [[5.62, 5.27, 6.64], [1.43, 0.52, 7.28], [0.41, 2.44, 7.14], [3.28, 6.35, 8.06], [5.71, 4.02, 7.61], [4.29, 1.72, 8.31], [1.71, 4.19, 8.63], [2.53, 1.09, 8.85], [4.34, 3.98, 8.62], [3.08, 5.01, 8.93], [2.09, 1.4, 10.37], [0.55, 2.02, 10.34], [2.98, 5.38, 10.5], [3.22, 2.47, 10.88], [1.37, 4.83, 11.34], [4.73, 2.44, 11.5], [2.11, 0.18, 11.45], [5.1, 3.92, 12.0], [4.02, 5.7, 12.21], [4.78, 1.28, 12.63], [2.35, 5.03, 13.13], [3.12, 0.61, 13.55], [2.04, 2.39, 13.75], [4.99, 6.12, 14.22], [2.35, 3.88, 14.28], [0.48, 1.47, 14.4], [3.81, 3.9, 15.0], [4.2, 0.83, 15.32], [1.17, 4.26, 15.36], [4.99, 4.98, 15.37], [3.89, 1.36, 16.81], [2.42, 2.08, 16.83], [4.68, 5.51, 16.86], [5.07, 2.44, 17.19], [3.12, 4.87, 17.78], [1.25, 2.46, 17.9], [3.89, 0.21, 17.97], [1.56, 3.95, 18.43], [5.76, 5.73, 18.64], [1.24, 1.31, 19.05], [4.09, 5.06, 19.55], [4.86, 0.64, 19.97], [3.78, 2.41, 20.18], [1.48, 6.16, 20.73], [4.08, 3.9, 20.71], [2.22, 1.52, 20.85], [5.54, 3.93, 21.41], [0.67, 1.16, 21.86], [2.89, 4.21, 21.79], [1.43, 4.96, 21.84], [0.46, 1.42, 23.44], [4.51, 2.48, 23.76], [1.12, 5.35, 23.38], [1.84, 2.07, 24.07], [4.96, 4.87, 24.6], [3.22, 2.44, 24.82], [0.07, 0.06, 24.18], [3.21, 4.04, 25.31], [2.23, 5.84, 24.9], [3.66, 1.58, 26.12], [3.88, 11.69, 6.64], [4.97, 6.94, 7.28], [3.95, 8.87, 7.14], [6.82, 12.78, 8.06], [3.97, 10.44, 7.61], [2.55, 8.15, 8.31], [5.25, 10.61, 8.63], [6.08, 7.51, 8.85], [2.6, 10.4, 8.62], [6.62, 11.44, 8.93], [5.63, 7.82, 10.37], [4.1, 8.44, 10.34], [6.52, 11.81, 10.5], [1.47, 8.9, 10.88], [4.91, 11.25, 11.34], [2.99, 8.87, 11.5], [5.65, 6.61, 11.45], [3.36, 10.35, 12.0], [2.27, 12.12, 12.21], [3.04, 7.7, 12.63], [5.89, 11.46, 13.13], [1.38, 7.04, 13.55], [5.58, 8.81, 13.75], [3.25, 12.55, 14.22], [5.89, 10.3, 14.28], [4.02, 7.89, 14.4], [2.07, 10.32, 15.0], [2.46, 7.26, 15.32], [4.71, 10.69, 15.36], [3.24, 11.4, 15.37], [2.15, 7.79, 16.81], [5.97, 8.5, 16.83], [2.94, 11.94, 16.86], [3.32, 8.87, 17.19], [6.66, 11.3, 17.78], [4.79, 8.89, 17.9], [2.14, 6.64, 17.97], [5.1, 10.38, 18.43], [4.02, 12.15, 18.64], [4.78, 7.73, 19.05], [2.35, 11.49, 19.55], [3.12, 7.07, 19.97], [2.03, 8.81, 20.11], [5.0, 12.56, 20.59], [2.37, 10.29, 20.65], [5.77, 7.93, 20.81], [3.87, 10.25, 21.28], [4.23, 7.24, 21.67], [6.49, 10.69, 21.73], [5.0, 11.37, 21.71], [3.94, 7.67, 23.18], [2.47, 8.39, 23.2], [4.61, 11.89, 23.16], [5.12, 8.71, 23.61], [3.03, 11.35, 24.08], [1.31, 8.78, 24.29], [3.89, 6.45, 24.23], [1.55, 10.29, 24.75], [5.68, 11.96, 24.94], [1.4, 7.61, 25.45], [6.04, 12.67, 45.2], [5.84, 11.07, 44.46], [1.72, 0.78, 44.33], [3.02, 9.52, 43.95], [4.13, 10.98, 43.64], [1.64, 11.42, 42.88], [3.15, 12.5, 42.74], [2.66, 8.85, 42.18], [5.56, 11.29, 41.62], [0.62, 0.87, 41.39], [3.66, 11.42, 40.93], [3.46, 9.59, 40.55], [6.32, 11.99, 40.05], [2.93, 12.65, 39.66], [2.04, 9.52, 39.27], [5.24, 1.26, 38.84], [6.15, 10.98, 38.45], [2.76, 11.66, 38.01], [3.23, 9.75, 37.58], [3.05, 7.91, 37.19], [6.62, 9.89, 36.75], [3.51, 12.34, 36.36], [3.99, 10.43, 35.93], [5.88, 11.11, 35.49], [2.06, 12.26, 35.1], [2.35, 8.29, 34.67], [3.81, 9.44, 34.28], [0.99, 1.56, 33.84], [3.26, 12.49, 33.41], [3.07, 10.66, 33.02], [6.65, 12.64, 32.58], [6.45, 10.81, 32.2], [2.2, 0.32, 31.75], [3.56, 9.62, 31.35], [0.31, 2.13, 30.88], [2.43, 11.07, 30.45], [3.89, 12.24, 30.05], [3.34, 8.48, 29.79], [6.22, 11.04, 29.24], [1.93, 0.65, 28.55], [4.28, 11.0, 28.47], [3.84, 0.78, 27.93], [6.62, 11.98, 27.53], [3.0, 11.37, 27.09], [2.68, 9.46, 27.1], [3.68, 8.39, 45.2], [3.48, 6.78, 44.46], [6.44, 9.34, 44.33], [5.94, 5.24, 43.95], [1.77, 6.69, 43.64], [4.56, 7.14, 42.88], [6.08, 8.22, 42.74], [5.59, 4.56, 42.18], [3.2, 7.0, 41.62], [5.34, 9.44, 41.39], [1.3, 7.13, 40.93], [1.1, 5.31, 40.55], [3.96, 7.7, 40.05], [5.85, 8.36, 39.66], [4.96, 5.24, 39.27], [4.68, 9.83, 38.84], [3.79, 6.7, 38.45], [5.68, 7.38, 38.01], [0.87, 5.46, 37.58], [0.69, 3.63, 37.19], [4.26, 5.61, 36.75], [1.15, 8.06, 36.36], [1.63, 6.14, 35.93], [3.52, 6.83, 35.49], [4.99, 7.98, 35.1], [5.27, 4.01, 34.67], [1.45, 5.16, 34.28], [5.71, 10.13, 33.84], [6.18, 8.21, 33.41], [6.0, 6.37, 33.02], [4.28, 8.35, 32.58], [4.08, 6.52, 32.17], [1.66, 8.91, 31.81], [1.18, 5.27, 31.32], [5.04, 10.71, 30.94], [5.32, 6.74, 30.47], [1.49, 7.91, 30.23], [0.98, 4.27, 29.69], [3.89, 6.62, 29.13], [6.09, 9.16, 28.93], [2.09, 6.63, 28.15], [4.12, 9.15, 28.24], [4.76, 7.52, 27.6], [1.33, 8.1, 27.28], [5.45, 4.74, 26.52], [1.32, 4.1, 45.2], [1.12, 2.5, 44.46], [4.08, 5.06, 44.33], [3.58, 0.96, 43.95], [4.7, 2.41, 43.64], [2.2, 2.86, 42.88], [3.72, 3.94, 42.74], [3.23, 0.28, 42.18], [0.84, 2.72, 41.62], [2.98, 5.16, 41.39], [4.22, 2.85, 40.93], [4.02, 1.03, 40.55], [1.6, 3.42, 40.05], [3.49, 4.08, 39.66], [2.6, 0.95, 39.27], [2.32, 5.55, 38.84], [1.43, 2.41, 38.45], [3.32, 3.1, 38.01], [3.8, 1.18, 37.58], [5.41, 12.2, 37.19], [1.9, 1.33, 36.75], [4.07, 3.77, 36.36], [4.55, 1.86, 35.93], [1.16, 2.54, 35.49], [2.63, 3.7, 35.1], [4.71, 12.57, 34.67], [4.38, 0.87, 34.28], [3.35, 5.84, 33.84], [3.82, 3.93, 33.41], [3.64, 2.09, 33.02], [1.92, 4.07, 32.58], [1.74, 2.23, 32.16], [4.57, 4.61, 31.76], [4.11, 1.02, 31.34], [2.64, 6.39, 30.9], [2.93, 2.47, 30.5], [4.4, 3.59, 30.13], [5.82, 12.85, 29.75], [1.46, 2.36, 29.13], [3.89, 4.82, 28.8], [4.83, 2.37, 28.37], [1.36, 4.92, 27.96], [2.21, 3.29, 27.63], [4.01, 3.68, 27.23], [4.01, 11.78, 25.72]], "relaxed_positions_A": [[5.62, 5.27, 6.64], [1.43, 0.52, 7.28], [0.41, 2.44, 7.14], [3.28, 6.35, 8.06], [5.71, 4.02, 7.61], [4.29, 1.72, 8.31], [1.71, 4.19, 8.63], [2.53, 1.09, 8.85], [4.34, 3.98, 8.62], [3.08, 5.01, 8.93], [2.09, 1.4, 10.37], [0.55, 2.02, 10.34], [2.98, 5.38, 10.5], [3.22, 2.47, 10.88], [1.37, 4.83, 11.34], [4.73, 2.44, 11.5], [2.11, 0.18, 11.45], [5.1, 3.92, 12.0], [4.02, 5.7, 12.21], [4.78, 1.28, 12.63], [2.35, 5.03, 13.13], [3.12, 0.61, 13.55], [2.04, 2.39, 13.75], [4.99, 6.12, 14.22], [2.35, 3.88, 14.28], [0.48, 1.47, 14.4], [3.81, 3.9, 15.0], [4.2, 0.83, 15.32], [1.17, 4.26, 15.36], [4.99, 4.98, 15.37], [3.89, 1.36, 16.81], [2.42, 2.08, 16.83], [4.68, 5.51, 16.86], [5.07, 2.44, 17.19], [3.12, 4.87, 17.78], [1.25, 2.46, 17.9], [3.89, 0.21, 17.97], [1.56, 3.95, 18.43], [5.76, 5.73, 18.64], [1.24, 1.31, 19.05], [4.09, 5.06, 19.55], [4.86, 0.64, 19.97], [3.78, 2.4, 20.19], [1.48, 6.16, 20.75], [4.09, 3.9, 20.71], [2.21, 1.52, 20.84], [5.55, 3.92, 21.41], [0.67, 1.12, 21.85], [2.91, 4.23, 21.81], [1.44, 4.95, 21.84], [0.49, 1.4, 23.44], [4.5, 2.41, 23.76], [1.12, 5.32, 23.4], [1.84, 2.15, 24.02], [4.94, 4.85, 24.57], [3.22, 2.37, 24.81], [0.19, 0.06, 24.26], [3.29, 3.96, 25.36], [2.18, 5.87, 24.91], [3.53, 1.34, 26.02], [3.88, 11.69, 6.64], [4.97, 6.94, 7.28], [3.95, 8.87, 7.14], [6.82, 12.78, 8.06], [3.97, 10.44, 7.61], [2.55, 8.15, 8.31], [5.25, 10.61, 8.63], [6.08, 7.51, 8.85], [2.6, 10.4, 8.62], [6.62, 11.44, 8.93], [5.63, 7.82, 10.37], [4.1, 8.44, 10.34], [6.52, 11.81, 10.5], [1.47, 8.9, 10.88], [4.91, 11.25, 11.34], [2.99, 8.87, 11.5], [5.65, 6.61, 11.45], [3.36, 10.35, 12.0], [2.27, 12.12, 12.21], [3.04, 7.7, 12.63], [5.89, 11.46, 13.13], [1.38, 7.04, 13.55], [5.58, 8.81, 13.75], [3.25, 12.55, 14.22], [5.89, 10.3, 14.28], [4.02, 7.89, 14.4], [2.07, 10.32, 15.0], [2.46, 7.26, 15.32], [4.71, 10.69, 15.36], [3.24, 11.4, 15.37], [2.15, 7.79, 16.81], [5.97, 8.5, 16.83], [2.94, 11.94, 16.86], [3.32, 8.87, 17.19], [6.66, 11.3, 17.78], [4.79, 8.89, 17.9], [2.14, 6.64, 17.97], [5.1, 10.38, 18.43], [4.02, 12.15, 18.64], [4.78, 7.73, 19.05], [2.35, 11.49, 19.55], [3.12, 7.07, 19.97], [2.04, 8.83, 20.13], [4.99, 12.57, 20.57], [2.36, 10.31, 20.67], [5.78, 7.93, 20.8], [3.84, 10.3, 21.36], [4.24, 7.23, 21.67], [6.47, 10.69, 21.75], [5.0, 11.41, 21.72], [3.91, 7.67, 23.18], [2.42, 8.36, 23.18], [4.65, 12.0, 23.16], [5.07, 8.73, 23.63], [3.09, 11.29, 24.05], [1.27, 8.8, 24.28], [3.86, 6.44, 24.23], [1.55, 10.3, 24.73], [5.7, 12.07, 24.96], [1.36, 7.63, 25.45], [6.03, 12.7, 45.17], [5.82, 11.1, 44.43], [1.71, 0.8, 44.31], [3.0, 9.55, 43.92], [4.12, 11.01, 43.61], [1.63, 11.45, 42.86], [3.14, 12.53, 42.71], [2.65, 8.87, 42.15], [5.55, 11.32, 41.59], [0.61, 0.9, 41.37], [3.65, 11.45, 40.9], [3.45, 9.62, 40.53], [6.31, 12.02, 40.03], [2.92, 12.68, 39.64], [2.03, 9.55, 39.25], [5.23, 1.29, 38.82], [6.14, 11.01, 38.43], [2.75, 11.69, 37.98], [3.22, 9.78, 37.56], [3.04, 7.94, 37.16], [6.61, 9.92, 36.73], [3.5, 12.37, 36.33], [3.98, 10.46, 35.91], [5.87, 11.14, 35.46], [2.05, 12.29, 35.08], [2.34, 8.32, 34.64], [3.8, 9.47, 34.25], [0.97, 1.59, 33.81], [3.25, 12.52, 33.38], [3.06, 10.69, 32.99], [6.63, 12.67, 32.55], [6.44, 10.85, 32.17], [2.18, 0.35, 31.72], [3.55, 9.65, 31.33], [0.3, 2.15, 30.84], [2.4, 11.1, 30.44], [3.87, 12.27, 30.01], [3.34, 8.52, 29.78], [6.21, 11.07, 29.2], [1.92, 0.67, 28.52], [4.25, 11.04, 28.46], [3.83, 0.8, 27.88], [6.63, 12.0, 27.52], [2.98, 11.35, 27.03], [2.64, 9.45, 27.11], [3.67, 8.42, 45.17], [3.46, 6.81, 44.43], [6.43, 9.37, 44.31], [5.93, 5.27, 43.92], [1.76, 6.72, 43.61], [4.55, 7.17, 42.86], [6.06, 8.25, 42.71], [5.58, 4.59, 42.15], [3.19, 7.03, 41.59], [5.33, 9.47, 41.37], [1.29, 7.16, 40.9], [1.09, 5.34, 40.53], [3.95, 7.73, 40.03], [5.84, 8.39, 39.64], [4.95, 5.26, 39.25], [4.67, 9.86, 38.82], [3.78, 6.73, 38.43], [5.67, 7.41, 37.98], [0.86, 5.49, 37.56], [0.68, 3.66, 37.16], [4.25, 5.64, 36.73], [1.14, 8.09, 36.33], [1.62, 6.17, 35.91], [3.51, 6.86, 35.46], [4.97, 8.01, 35.08], [5.26, 4.04, 34.64], [1.44, 5.19, 34.25], [5.7, 10.16, 33.81], [6.17, 8.24, 33.38], [5.99, 6.4, 32.99], [4.27, 8.38, 32.55], [4.08, 6.55, 32.15], [1.65, 8.94, 31.78], [1.17, 5.3, 31.29], [5.02, 10.76, 30.93], [5.32, 6.77, 30.45], [1.49, 7.95, 30.2], [0.97, 4.29, 29.66], [3.9, 6.67, 29.12], [6.06, 9.19, 28.92], [2.08, 6.68, 28.18], [4.11, 9.19, 28.22], [4.74, 7.54, 27.59], [1.3, 8.12, 27.27], [5.5, 4.81, 26.51], [1.31, 4.13, 45.17], [1.1, 2.53, 44.43], [4.07, 5.09, 44.31], [3.57, 0.99, 43.92], [4.68, 2.44, 43.61], [2.19, 2.89, 42.86], [3.7, 3.97, 42.71], [3.22, 0.31, 42.15], [0.83, 2.75, 41.59], [2.97, 5.19, 41.37], [4.21, 2.88, 40.9], [4.01, 1.06, 40.53], [1.59, 3.45, 40.03], [3.48, 4.11, 39.64], [2.59, 0.98, 39.25], [2.31, 5.58, 38.82], [1.42, 2.44, 38.43], [3.31, 3.13, 37.98], [3.78, 1.21, 37.56], [5.4, 12.23, 37.16], [1.89, 1.36, 36.73], [4.06, 3.8, 36.33], [4.54, 1.89, 35.91], [1.15, 2.57, 35.46], [2.61, 3.73, 35.08], [4.7, 12.6, 34.64], [4.37, 0.9, 34.25], [3.34, 5.87, 33.81], [3.81, 3.95, 33.38], [3.63, 2.12, 32.99], [1.91, 4.1, 32.55], [1.72, 2.26, 32.13], [4.57, 4.63, 31.75], [4.09, 1.04, 31.31], [2.64, 6.42, 30.88], [2.92, 2.5, 30.47], [4.39, 3.63, 30.12], [5.8, 12.89, 29.72], [1.45, 2.38, 29.09], [3.87, 4.86, 28.81], [4.81, 2.39, 28.27], [1.4, 4.96, 27.95], [2.23, 3.32, 27.62], [4.03, 3.79, 27.23], [4.11, 11.46, 25.69]], "largest_force_eV_per_A": 0.059}, "notes_on_the_results": {"warnings": ["The joined cell has rearranged, moving an atom of O in Ga₂O₃ by 2.5 Å, and another search could end elsewhere.", "The crystals have begun to react or mix, and the values include that. These atoms have lost at least half of their shortest bonds to their own crystal, and are bonded to the other: 1 O of Ga₂O₃ (from Ga to Zn)."]}, "run_times": ["structure search with the learned potential PET-MAD and D3 (255 atoms): 765 s on 16 vCPUs (Intel Xeon).", "r²SCAN+rVV10 potentials and edges of a bulk crystal in our DFT code, 2 runs (10 to 20 atoms): 5 to 7 s each on 16 vCPUs (AMD EPYC).", "HSE06 band edges of a bulk crystal in our DFT code, 2 runs (10 to 20 atoms): 7 to 13 s each on 16 vCPUs (AMD EPYC).", "r²SCAN+rVV10 relaxation of a slab in our DFT code, 3 runs (120 to 255 atoms): 77 to 869 s each on 16 vCPUs (AMD EPYC, Intel Xeon).", "r²SCAN+rVV10 single point of a slab in our DFT code, 3 runs (120 to 255 atoms): 54 to 403 s each on 16 vCPUs (AMD EPYC, Intel Xeon)."]}